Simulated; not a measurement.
{"title": "P dissolved in Ta₂N, between its sites and at its vacancies", "series": ["Light impurities in Ta₂N, at N vacancies", "Light impurities in Ta₂N, at Ta vacancies", "Light impurities in Ta₂N, between the sites", "P in conducting nitrides, at vacancies", "P in conducting nitrides, between the sites"], "method": "Plane-wave PAW DFT in VASP 6.6.1, in a neutral periodic cell of the ideal crystal, of fixed size, with no spin–orbit coupling. The supercells have no spin, though PBEsol tested the guest's main structures for a moment. The learned potentials PET-OMat-S 1.0 and PET-MAD-S 1.6 proposed structures and shaped the optimiser's steps, and give none of the values. r²SCAN relaxed them with quicker settings: a coarse 2×2×2 k-mesh, a smearing of 0.2 eV, a cutoff of 400 eV, and softer PAW datasets, some with fewer semicore shells. Those also gave the guest's force constants, by central differences with the host held still. Its final energies are single points at 500 eV, with the recommended or harder datasets, on a 5×5×5 mesh in the coarse mesh's density (Harris's energy), extrapolated from a smearing of 0.1 eV to none. For those each structure was given any symmetry that it had within 0.1 Å, and stretched to those datasets' lattice, which was relaxed at 800 eV. r²SCAN+rVV10, PBEsol and RPBE gave single points at those structures on the coarse mesh, stretched to each one's own lattice (for r²SCAN+rVV10 only to first order, by the pressure), and take r²SCAN's correction for the mesh and its force constants. Each relaxed its own gases and elements.", "search": "Each potential relaxed the guest from starts all over the crystal and within 2.8 Å of each vacancy, and shook the lowest forms. Forms with a neighbour of another element in the vacancy, and the guest at that neighbour's site, were also sought. r²SCAN screened the unlike low ones by single points, and relaxed the likeliest. A lower form can be missed, and the guest meets no other defect or guest. Twenty random cases were searched again, harder and from another seed but with the same potentials. They gave no lower interstitial, and one trap that was 0.04 eV lower. ", "definitions": "A solution energy is that of putting one guest atom in the crystal, in the lowest form found, and is positive where that costs energy. It's static unless it has the zero-point energies, of the guest and the gas alone. At a vacancy the guest may take the empty site or lie beside it, and the removed atom joins its own pure element (N₂ gas; body-centred cubic Ta), so those energies are lower in a crystal that is poor in that element, and the sites are not for one equilibrium. A binding energy is that gained when an interstitial guest meets a vacancy that is already there. A solubility is the guests per host atom in equilibrium with 1 bar of each named gas, for an ideal gas and guests that don't meet. Above about −2 it only says how far the guest's activity must fall for the solution to be dilute, and any compound that the guest forms with the host would cap it. Values at a temperature count the guest's own harmonic vibrations and its equivalent places, but not the host's vibrations, expansion, melting or changes of phase, which can be worth a decade or two. A relaxation volume is the defect's swelling of the crystal at a fixed shape: the rise in the cell's pressure times its volume, over the bulk modulus for an even scaling of the perfect crystal. A free crystal's can differ much where the crystal is anisotropic or its atoms shift under pressure, and a small one even in sign. The strain energy is roughly what the even swelling would release, and hasn't been taken off.", "known_errors": "We found no sound measurement for this sort of guest and host, so these values are unchecked. In tests, a still finer mesh moved solution and binding energies by up to 0.07 eV (6%) in eight cases, harder datasets at 600 eV by up to 0.04 eV (1%) in six, and a self-consistent density moved five solution energies by up to 0.03 eV (1%). Seventeen metals' vacancies were within 3% of a second program's. The fine mesh's own correction can be 0.6 eV (20 to 60%), so the other methods, which borrow it, aren't wholly independent. The cell's size wasn't tested. Relaxation volumes come from the coarse mesh, and were up to 12% off for five interstitials, and probably about 20% for copper's vacancy, though one doubtful test gave 50%.", "doubts": ["Some of these results are doubtful; see the notes after them."], "host": {"name": "Ta₂N", "structure": "ε-Fe₂N type, a hexagonal metal with half its octahedral holes filled", "space_group": "P-31m (162)", "r²SCAN lattice constants, Å": [5.297, 5.297, 4.936], "r²SCAN bulk modulus, under a uniform stretch with no relaxation, GPa": 302, "supercell": "108 sites, about 12 Å or more from their images", "formation energy, eV per atom": {"r²SCAN": -1.01, "r²SCAN+rVV10": -1.06, "PBEsol": -1.05, "RPBE": -0.78}, "r²SCAN mean Bader charges, e": {"Ta": 0.9, "N": -1.81}}, "forms": {"as an interstitial": {"solution energy, eV": {"from P₂ gas": {"static": {"r²SCAN": 1.36, "r²SCAN+rVV10": 1.2, "PBEsol": 1.13, "RPBE": 1.67}, "with zero-point energies": {"r²SCAN": 1.42, "r²SCAN+rVV10": 1.26, "PBEsol": 1.2, "RPBE": 1.74}}, "from PH₃, leaving H₂": {"static": {"r²SCAN": 2.33, "r²SCAN+rVV10": 2.18, "PBEsol": 2.2, "RPBE": 2.48}, "with zero-point energies": {"r²SCAN": 2.18, "r²SCAN+rVV10": 2.03, "PBEsol": 2.06, "RPBE": 2.34}}}, "agreement": "r²SCAN, r²SCAN+rVV10, PBEsol and RPBE put the static solution energy from P₂ gas from 1.13 to 1.67 eV, a spread of 40% of r²SCAN's value.", "log₁₀ of the solubility in this form": {"under P₂": {"100 °C": {"r²SCAN": -24.0, "r²SCAN+rVV10": -21.8, "PBEsol": -21.0, "RPBE": -28.3}, "400 °C": {"r²SCAN": -15.5, "r²SCAN+rVV10": -14.4, "PBEsol": -13.9, "RPBE": -17.9}, "800 °C": {"r²SCAN": -11.6, "r²SCAN+rVV10": -10.8, "PBEsol": -10.5, "RPBE": -13.1}}, "under PH₃ and H₂": {"100 °C": {"r²SCAN": -30.3, "r²SCAN+rVV10": -28.2, "PBEsol": -28.6, "RPBE": -32.4}, "400 °C": {"r²SCAN": -16.6, "r²SCAN+rVV10": -15.4, "PBEsol": -15.7, "RPBE": -17.8}, "800 °C": {"r²SCAN": -10.1, "r²SCAN+rVV10": -9.4, "PBEsol": -9.6, "RPBE": -10.9}}}, "r²SCAN's lowest form": {"form": "The guest is on a site of N, 0.04 Å from its centre. An atom of N (4.0 Å from the guest) lies off the sites, or shares one.", "guest's nearest atoms' distances, Å": {"Ta": [2.31, 2.32, 2.33, 2.33, 2.33, 2.34]}, "guest's Bader charge, e": -1.68, "guest's Bader volume, Å³": 15.9, "quanta of the guest's vibrations, meV": [59, 60, 63], "relaxation volume, Å³": 15.3, "strain energy of the fixed cell, eV": 0.15, "atoms around the guest (x y z from it, Å)": "Ta 1.03 -1.57 1.34; Ta -0.95 1.69 -1.27; Ta 1.87 -0.08 -1.39; Ta -1.05 -1.56 -1.37; Ta 0.84 1.69 1.37; Ta -1.92 -0.07 1.33; N 2.67 -1.51 -0.03; N -2.71 -1.53 -0.03; N -0.03 3.13 0.09"}}, "at the N vacancy": {"site": "N has 2 kinds of site, and its lowest vacancy found is on the Wyckoff site 2d with or without the guest.", "lone vacancy's formation energy, eV": {"r²SCAN": 3.34, "r²SCAN+rVV10": 3.51, "PBEsol": 3.45, "RPBE": 2.59}, "solution energy, with the making of the vacancy, eV": {"from P₂ gas": {"static": {"r²SCAN": 2.35, "r²SCAN+rVV10": 2.35, "PBEsol": 2.37, "RPBE": 2.07}, "with zero-point energies": {"r²SCAN": 2.41, "r²SCAN+rVV10": 2.42, "PBEsol": 2.43, "RPBE": 2.14}}, "from PH₃, leaving H₂": {"static": {"r²SCAN": 3.32, "r²SCAN+rVV10": 3.33, "PBEsol": 3.44, "RPBE": 2.88}, "with zero-point energies": {"r²SCAN": 3.17, "r²SCAN+rVV10": 3.18, "PBEsol": 3.29, "RPBE": 2.74}}}, "binding energy, eV": {"static": {"r²SCAN": 2.35, "r²SCAN+rVV10": 2.36, "PBEsol": 2.22, "RPBE": 2.19}, "with zero-point energies": {"r²SCAN": 2.35, "r²SCAN+rVV10": 2.36, "PBEsol": 2.22, "RPBE": 2.19}}, "agreement": "r²SCAN, r²SCAN+rVV10, PBEsol and RPBE put the static binding energy from 2.19 to 2.36 eV, a spread of 7% of r²SCAN's value.", "log₁₀ of the vacancies per host atom that would trap half of the guests": {"100 °C": {"r²SCAN": -31.6, "r²SCAN+rVV10": -31.8, "PBEsol": -29.9, "RPBE": -29.4}, "400 °C": {"r²SCAN": -17.5, "r²SCAN+rVV10": -17.6, "PBEsol": -16.5, "RPBE": -16.2}, "800 °C": {"r²SCAN": -10.9, "r²SCAN+rVV10": -11.0, "PBEsol": -10.3, "RPBE": -10.1}}, "in r²SCAN": {"form": "The guest is on a site of N, 0.0 Å from its centre.", "guest's nearest atoms' distances, Å": {"Ta": [2.33, 2.33, 2.33, 2.33, 2.33, 2.33]}, "guest's Bader charge, e": -1.68, "guest's Bader volume, Å³": 15.9, "quanta of the guest's vibrations, meV": [61, 61, 61], "relaxation volume, Å³": 12.0, "strain energy of the fixed cell, eV": 0.09, "atoms around the guest (x y z from it, Å)": "Ta -1.89 -0.10 1.35; Ta -1.03 -1.59 -1.35; Ta -0.86 1.69 -1.35; Ta 0.86 1.69 1.35; Ta 1.03 -1.59 1.35; Ta 1.89 -0.10 -1.35; N 0.00 3.10 0.00; N -2.69 -1.55 0.00; N 2.69 -1.55 0.00"}}, "at the Ta vacancy": {"lone vacancy's formation energy, eV": {"r²SCAN": 2.47, "r²SCAN+rVV10": 2.65, "PBEsol": 2.73, "RPBE": 2.2}, "solution energy, with the making of the vacancy, eV": {"from P₂ gas": {"static": {"r²SCAN": 1.44, "r²SCAN+rVV10": 1.38, "PBEsol": 1.43, "RPBE": 1.6}, "with zero-point energies": {"r²SCAN": 1.48, "r²SCAN+rVV10": 1.43, "PBEsol": 1.48, "RPBE": 1.65}}, "from PH₃, leaving H₂": {"static": {"r²SCAN": 2.41, "r²SCAN+rVV10": 2.36, "PBEsol": 2.5, "RPBE": 2.41}, "with zero-point energies": {"r²SCAN": 2.24, "r²SCAN+rVV10": 2.19, "PBEsol": 2.34, "RPBE": 2.25}}}, "binding energy, eV": {"static": {"r²SCAN": 2.38, "r²SCAN+rVV10": 2.47, "PBEsol": 2.43, "RPBE": 2.27}, "with zero-point energies": {"r²SCAN": 2.4, "r²SCAN+rVV10": 2.49, "PBEsol": 2.45, "RPBE": 2.29}}, "agreement": "r²SCAN, r²SCAN+rVV10, PBEsol and RPBE put the static binding energy from 2.27 to 2.47 eV, a spread of 8% of r²SCAN's value.", "log₁₀ of the vacancies per host atom that would trap half of the guests": {"100 °C": {"r²SCAN": -32.8, "r²SCAN+rVV10": -33.9, "PBEsol": -33.5, "RPBE": -31.3}, "400 °C": {"r²SCAN": -18.4, "r²SCAN+rVV10": -19.0, "PBEsol": -18.8, "RPBE": -17.6}, "800 °C": {"r²SCAN": -11.8, "r²SCAN+rVV10": -12.1, "PBEsol": -12.0, "RPBE": -11.2}}, "in r²SCAN": {"form": "The guest is on a site of N, 0.6 Å from its centre. Site with no atom of its own within 0.7 Å: Ta (1.6 Å from the guest). An atom of N (3.4 Å from the guest) lies off the sites, or shares one.", "guest's nearest atoms' distances, Å": {"Ta": [2.35, 2.36, 2.37, 2.37, 2.7], "N": [2.85]}, "guest's Bader charge, e": -1.36, "guest's Bader volume, Å³": 18.6, "quanta of the guest's vibrations, meV": [30, 54, 59], "relaxation volume, Å³": 5.3, "strain energy of the fixed cell, eV": 0.02, "atoms around the guest (x y z from it, Å)": "Ta 1.42 1.63 0.92; Ta -0.48 -1.58 -1.69; Ta -0.36 1.62 -1.69; Ta 1.49 -1.56 0.98; Ta 2.20 -0.04 -1.56; N -2.26 -1.65 -0.55; N 0.48 3.09 -0.34; N -2.13 -1.56 2.09; N -2.16 1.50 2.10; Ta -1.29 3.01 0.91; Ta -1.32 -3.03 0.80; Ta -3.05 -0.06 -1.66"}}}, "notes_on_the_results": {"doubts": ["This crystal has empty places, and in the lowest interstitial at least one of its atoms has left its own site, which may take a high barrier. The values assume that such an atom stays near, though it may go off altogether and leave the guest with a vacancy. By the quicker settings, the guest in the undisturbed crystal lies about 0.8 eV higher, and would have a higher solution energy, a stronger binding to vacancies and perhaps a lower barrier, by up to that much."]}, "run_times": ["a perfect crystal, relaxed in r²SCAN in VASP, 3 runs (1 to 9 atoms): 60 to 1,404 s each on 32 vCPUs (AMD EPYC, Intel Xeon).", "a perfect crystal, relaxed in PBEsol in VASP, 2 runs (1 to 9 atoms): 65 to 1,198 s each on 32 vCPUs (Intel Xeon).", "a perfect crystal, relaxed in RPBE in VASP, 2 runs (1 to 9 atoms): 53 to 1,016 s each on 32 vCPUs (AMD EPYC, Intel Xeon).", "a perfect crystal, relaxed in r²SCAN+rVV10 in VASP, 2 runs (1 to 9 atoms): 73 to 1,318 s each on 32 vCPUs (AMD EPYC).", "a reference gas, relaxed in r²SCAN in VASP, with its vibrations, 4 runs (2 to 4 atoms): 186 to 377 s each on 16 vCPUs (AMD EPYC).", "a reference gas, relaxed in PBEsol in VASP, with its vibrations, 4 runs (2 to 4 atoms): 65 to 195 s each on 16 vCPUs (AMD EPYC, Intel Xeon).", "a reference gas, relaxed in RPBE in VASP, with its vibrations, 4 runs (2 to 4 atoms): 90 to 185 s each on 16 vCPUs (AMD EPYC).", "a reference gas, relaxed in r²SCAN+rVV10 in VASP, with its vibrations, 4 runs (2 to 4 atoms): 446 to 1,448 s each on 16 vCPUs (AMD EPYC).", "single points in r²SCAN and r²SCAN+rVV10 in VASP, with Bader charges by critic2, and r²SCAN's levels on the fine mesh, 9 runs (107 to 109 atoms): 2,813 to 10,931 s each on 32 vCPUs (AMD EPYC).", "a PBEsol single point in VASP, on the coarse mesh, 9 runs (107 to 109 atoms): 490 to 1,016 s each on 16 vCPUs (AMD EPYC, Intel Xeon).", "a RPBE single point in VASP, on the coarse mesh, 9 runs (107 to 109 atoms): 755 to 1,140 s each on 16 vCPUs (AMD EPYC, Intel Xeon).", "a search for forms and paths with the learned potential PET-OMat-S 1.0, which only proposes structures (109 atoms): 2,044 s on 8 vCPUs (AMD EPYC).", "a search for forms and paths with the learned potential PET-MAD-S 1.6, which only proposes structures (109 atoms): 2,150 s on 8 vCPUs (AMD EPYC).", "the choice of the next runs, with any further paths from the learned potential PET-OMat-S 1.0, 8 runs: 2 to 5 s each on 4 vCPUs (AMD EPYC, Intel Xeon).", "a r²SCAN single point in VASP, to screen a proposed structure, 74 runs (107 to 109 atoms): 469 to 1,172 s each on 16 vCPUs (AMD EPYC, Intel Xeon).", "a r²SCAN relaxation in VASP, with the guest's force constants, 7 runs (108 to 109 atoms): 1,383 to 2,739 s each on 32 vCPUs (AMD EPYC, Intel Xeon).", "a r²SCAN search for a saddle in VASP, with the guest's force constants and a descent to its ends, 3 runs (109 atoms): 3,220 to 5,776 s each on 32 vCPUs (AMD EPYC, Intel Xeon).", "PBEsol single points in VASP, with and without spin, 4 runs (108 to 109 atoms): 1,218 to 1,647 s each on 16 vCPUs (AMD EPYC, Intel Xeon).", "a search for single sites' forms with the learned potential PET-MAD-S 1.6, which only proposes structures, 2 runs (107 atoms): 471 to 826 s each on 4 vCPUs (AMD EPYC).", "a search for single sites' forms with the learned potential PET-OMat-S 1.0, which only proposes structures, 2 runs (107 atoms): 535 to 599 s each on 4 vCPUs (AMD EPYC).", "a r²SCAN relaxation in VASP, 3 runs (107 atoms): 911 to 1,041 s each on 32 vCPUs (AMD EPYC).", "a search for the guest's forms at a vacancy with the learned potential PET-OMat-S 1.0, which only proposes structures, 4 runs (108 atoms): 164 to 337 s each on 8 vCPUs (AMD EPYC, Intel Xeon).", "a search for the guest's forms at a vacancy with the learned potential PET-MAD-S 1.6, which only proposes structures, 2 runs (108 atoms): 424 to 613 s each on 8 vCPUs (AMD EPYC)."]}